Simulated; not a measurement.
{"title": "Diffusion of Mo through Ti₅Si₃, as an interstitial", "series": ["Guests in Ti₅Si₃, between the sites", "Mo in silicides, between the sites"], "method": "Plane-wave PAW DFT in our DFT code, in a neutral periodic cell of the ideal crystal, of fixed size, at 0 K, with no zero-point energy or spin–orbit coupling. The learned potential PET-OMat-S 1.0 proposed starting structures, and gives none of the values. r²SCAN relaxed them with quicker settings: a 2×2×2 k-mesh, a smearing of 0.2 eV, coarser grids, larger cores for a host's late metals, and plane waves that fade out around 390 eV. r²SCAN's energies are single points at those structures, on a 5×5×5 mesh (interpolated from a coarser one) with that cutoff at 450 eV and a search for lower electronic and magnetic states, and are extrapolated from a smearing of 0.1 eV to none. PBEsol, RPBE and optB86b-vdW gave single points on the coarse mesh, with spin only where r²SCAN has moments and with those structures stretched to each one's own lattice, and take r²SCAN's correction for the mesh.", "search": "The potential found 24 forms and tried 61 paths between them. r²SCAN then made 22 relaxations, screened the saddles that could matter by single points, and made 15 climbing-image elastic bands, from bent starts. No saddle's vibrations were calculated. The search lets the guest push out a host atom that stays near, but adds no other defect to the ideal crystal. This is diffusion through the perfect lattice, while in a real film grain boundaries are often much faster.", "definitions": "The migration barrier is the highest saddle of the lowest path found on which the guest can travel without end, over the defect's lowest form. The highest saddle over the guest's own element is the solution energy plus the barrier. The guest comes from body-centred cubic Mo. A relaxation volume is by how much the defect would swell the crystal at a fixed shape (which the bulk modulus also assumes), and directions are on the conventional cell's three axes.", "known_errors": "Interstitials' barriers in compounds haven't been checked against measurements. In tests, a final mesh 1.6 times as dense moved 9 barriers by 0.01 eV on average (0.4% of their size, and 0.03 eV at most), and 21 vacancies' formation energies by 0.03 eV on average (1.4% of their size, and 0.13 eV at most). Cells of twice the size moved 14 barriers by 0.09 eV on average (3.0% of their size, and 0.39 eV at most), and 12 vacancies' formation energies by 0.07 eV on average (2.3% of their size, and 0.29 eV at most). VASP in our DFT code's place moved 7 barriers by 0.01 eV on average (0.3% of their size, and 0.02 eV at most), and 4 vacancies' formation energies by 0.01 eV on average (0.3% of their size, and 0.02 eV at most). The search can miss a lower path or form. Of 53 routes that a test searched again, twice as hard and with other potentials, 4 ended with a saddle or a resting form over 0.1 eV lower, and 2 with one that much higher, by up to 23% of the barrier. ", "doubts": ["Some of these results are doubtful; see the notes after them."], "host": {"name": "Ti₅Si₃", "structure": "Mn₅Si₃ type", "space_group": "P6_3/mcm (193)", "r²SCAN lattice constants, Å": [7.444, 7.444, 5.113], "r²SCAN bulk modulus, GPa": 148, "supercell": "144 sites, at least 12.89 Å from their images", "formation energy, eV per atom": {"r²SCAN": -0.81, "PBEsol": -0.84, "RPBE": -0.75, "optB86b-vdW": -0.78}, "r²SCAN chemical potentials, in eV from the pure elements'": {"Ti-rich": {"Ti": 0.0, "Si": -2.17}, "Si-rich": {"Ti": -1.3, "Si": 0.0}}}, "values": {"migration barrier, eV": {"r²SCAN": 0.51, "PBEsol": 0.49, "RPBE": 0.6, "optB86b-vdW": 0.52}, "solution energy, eV": {"r²SCAN": 2.81, "PBEsol": 2.57, "RPBE": 2.55, "optB86b-vdW": 2.44}, "highest saddle over the guest's own element, eV": {"r²SCAN": 3.32, "PBEsol": 3.05, "RPBE": 3.15, "optB86b-vdW": 2.96}, "directions": "That barrier is for travel along [0 0 1] or any equivalent. No way in all three dimensions was established.", "with the guest never resting on a host atom's site": {"lowest such form over the lowest of all, eV": {"r²SCAN": 0.11, "PBEsol": 0.15, "RPBE": 0.23, "optB86b-vdW": 0.16}, "migration barrier from that form, eV": {"r²SCAN": 0.39, "PBEsol": 0.34, "RPBE": 0.37, "optB86b-vdW": 0.36}}, "agreement": "r²SCAN, PBEsol, RPBE and optB86b-vdW put the migration barrier from 0.49 to 0.60 eV, a spread of 22% of r²SCAN's value."}, "rates": {"about": "Each is log₁₀ of a rate in s⁻¹, as ν exp(−E/kT) with that functional's energy. ν is 3.7 THz, the frequency in a sine-shaped well of the limiting hop's r²SCAN height, length and mass. That leaves out the entropy and the number of equivalent hops, which can add two or more decades, and an error of 0.1 eV is 0.75 decades at 400 °C.", "one interstitial's passages over the highest saddle": {"100 °C": {"r²SCAN": 5.7, "PBEsol": 6.0, "RPBE": 4.4, "optB86b-vdW": 5.5}, "400 °C": {"r²SCAN": 8.8, "PBEsol": 8.9, "RPBE": 8.1, "optB86b-vdW": 8.6}, "800 °C": {"r²SCAN": 10.2, "PBEsol": 10.3, "RPBE": 9.7, "optB86b-vdW": 10.1}}}, "the lowest form, in r²SCAN": {"form": "The guest is on a site of Si, 0.2 Å from its centre. An atom of Si (3.3 Å from the guest) lies off the sites, 2.39 Å from an atom of Ti.", "guest's nearest atoms' distances, Å": {"Ti": [2.58, 2.58, 2.59, 2.59, 2.63, 2.75, 2.75, 2.94, 3.0], "Si": [2.79, 2.8, 3.3]}, "guest's moment, μB": 0.0, "relaxation volume, Å³": 17.2, "atoms around the guest (x y z from it, Å)": "Ti -0.58 -2.16 1.29; Ti -0.58 2.16 1.29; Ti -0.60 -2.17 -1.28; Ti -0.60 2.17 -1.28; Ti -2.63 0.00 0.02; Ti 2.15 -1.71 0.15; Ti 2.15 1.71 0.15; Si -1.39 0.00 2.42; Si -1.42 0.00 -2.41; Ti 1.28 0.00 2.64; Ti 1.15 0.00 -2.77; Si 3.04 0.00 -1.27"}, "the highest saddle, in r²SCAN": {"on a hop in which": "the guest moves 1.29 Å", "guest's nearest atoms' distances, Å": {"Ti": [2.28, 2.29, 2.32, 2.73, 2.75, 2.76], "Si": [2.9, 2.95]}, "guest's moment, μB": 0.0, "relaxation volume, Å³": 16.8, "atoms around the guest (x y z from it, Å)": "Ti -1.14 -1.90 0.55; Ti 2.22 0.05 0.55; Ti -1.11 1.96 0.55; Ti 0.91 -1.57 -2.04; Ti -1.85 0.03 -2.04; Ti 0.91 1.62 -2.03; Si 1.43 -2.46 0.51; Si -2.91 0.03 0.51; Si 1.45 2.55 0.51"}, "path": {"about": "Energies here are r²SCAN's with the quicker settings, over form A, which is the lowest with the final ones. These hops can be repeated without end, and each round advances the guest by 2.56 Å along [0 0 1] on average.", "forms": {"A": {"energy, eV": 0.0, "form": "The guest is on a site of Si, 0.2 Å from its centre. An atom of Si (3.3 Å from the guest) lies off the sites, 2.39 Å from an atom of Ti."}, "B": {"energy, eV": 0.11, "form": "The guest lies off the sites, 2.26 Å from the nearest."}, "C": {"energy, eV": 0.38, "form": "The guest lies off the sites, 1.65 Å from the nearest."}}, "hops": [{"from": "B", "to": "C", "in which": "the guest moves 1.29 Å", "top, eV": 0.56}, {"from": "C", "to": "B", "in which": "the guest moves 1.29 Å", "top, eV": 0.56}]}, "notes_on_the_results": {"doubts": ["With the quicker settings r²SCAN also found a structure 0.16 eV under the lowest interstitial, in which the defect has come apart or disordered the host. It isn't counted.", "The search stopped with hops still untried that might give a lower path."]}, "run_times": ["r²SCAN relaxation of the perfect supercell, in our DFT code (144 atoms): 132 s on 16 vCPUs (AMD EPYC).", "r²SCAN single points at the full cutoff, on the fine mesh with a search for lower electronic states, and on the coarse mesh, in our DFT code, 4 runs (144 to 145 atoms): 1,144 to 4,467 s each on 32 vCPUs (AMD EPYC, Intel Xeon).", "single points in PBEsol, RPBE, optB86b-vdW, in our DFT code, 2 runs (144 to 145 atoms): 262 to 4,587 s each on 8 vCPUs (AMD EPYC, Intel Xeon).", "relaxations of a reference crystal or molecule in each functional, in our DFT code, 8 runs (1 to 16 atoms): 5 to 35 s each on 8 vCPUs (AMD EPYC).", "a search for forms and paths with the learned potential PET-OMat-S 1.0, which only proposes structures, 2 runs (145 atoms): 1,334 to 2,391 s each on 8 vCPUs (AMD EPYC).", "a stretch of the search for the lowest path, which is many r²SCAN relaxations and elastic bands, in our DFT code, 7 runs (145 atoms): 652 to 8,100 s each on 16 vCPUs (AMD EPYC, Intel Xeon)."]}